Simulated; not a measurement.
{"property": "energy of slip along a plane", "host": "MoSi2", "host_structure": "C11b", "slip": "slip by [1 0 0] on (0 1 1)", "condition": "−3% of normal strain", "series": ["The slip by [1 0 0] on (0 1 1) in C11b MoSi2, by normal strain"], "definition": "It's the generalised stacking-fault energy: the excess over the perfect crystal, for each unit of area, as the crystal above a plane slips on that below. Its highest value is the unstable fault energy, and isn't a dislocation's Peierls barrier. On the straight path the atoms and the cell relax only along the normal. Its second half mirrors its first. On the free path they also relax sideways, at right angles to the vector. No atom relaxes along the vector, and the plane keeps its smallest cell, so a lower route may exist. Where the plane has unlike gaps between its layers of atoms, the curve is for one of them, which the structure shows. The strain lies along the normal, with the plane's lattice held. Every functional's energy is at r²SCAN's constant normal stress, and counts the work done against that, which is most of the strain's effect, so their agreement on it says little.", "method": "r²SCAN, with plane waves and PAW, in a leaning periodic cell of 24 atoms with no vacuum, and one slip plane in its 23 Å. The learned potential PET-MAD mapped 121 shifts, up to 1.1 Å to either side of the straight path, in the unstrained neutral crystal, in each of 2 gaps between atomic planes, and chose the gap. Its lowest route gave the free path's starts. The plane waves faded out smoothly about a cutoff of 450 eV, with Gaussian smearing of 0.2 eV, and energies are taken to zero width. It was relaxed on 10×7×1 k-points, and its energy is on 18×13×2. The DFT code's search for lower electronic states ran on each final structure, and included magnetic ones. PBEsol, RPBE and LDA repeated the highest points as single points on r²SCAN's structures, at 300, 300 and 300 eV. The structures were scaled by 0.998 for PBEsol, 1.010 for RPBE and 0.993 for LDA, which brings the pure host to that functional's own volume. There is no spin–orbit coupling, and no vibration or temperature. Neighbours are listed out to 3.14 Å, or to 1.22 times the nearest one's distance if that is more.", "known_errors": "The energy of slip hasn't been checked against measurements. Cells half as long again moved six curves' tops by 0.3% on average. A search on a wider grid, with about four times the points, found no lower unbroken path for any of 20 curves drawn at random. The effect of strain or of carriers hasn't been checked against measurements.", "geometry_r2SCAN": {"vector_in_the_printed_cells_ang": [-3.202, 0.0, 0.0], "its_length_ang": 3.202, "gap_between_the_atomic_planes_ang": 0.955}, "straight_path": {"highest_energy_mJ_per_m2": {"r2SCAN": 2472, "PBEsol": 2561, "RPBE": 2310, "LDA": 2547}, "agreement": "The methods agree on the sign. They span 251, or 10% of their mean size.", "its_share_of_the_vector": 0.5, "steepest_slope_r2SCAN_GPa": 25.91, "curve_r2SCAN": {"share_of_the_vector": [0.083, 0.167, 0.25, 0.333, 0.417, 0.5], "energy_mJ_per_m2": [328, 992, 1609, 2100, 2389, 2472], "restoring_stress_GPa": [21.87, 25.33, 20.61, 14.75, 6.52, -0.02], "expansion_along_the_normal_ang": [0.03, 0.1, 0.16, 0.22, 0.26, 0.28], "shortest_distance_across_the_plane_ang": ["Si–Mo 2.46", "Si–Mo 2.43", "Si–Si 2.44", "Si–Si 2.43", "Si–Si 2.43", "Si–Si 2.43"]}, "at_the_highest_point_r2SCAN": {"on_the_coarser_mesh_mJ_per_m2": 2475, "nearest_inequivalent_atoms": [{"element": "Si", "height_ang": -5.41, "neighbours_ang": "2 Mo at 2.568, 1 Si at 2.571, 2 Si at 2.581, 2 Mo at 2.590, 1 Mo at 2.604, 2 Si at 2.617, 1 Si at 3.114, 1 Si at 3.119", "bader_charge_e": -0.06}, {"element": "Mo", "height_ang": -4.46, "neighbours_ang": "2 Si at 2.556, 2 Si at 2.566, 2 Si at 2.590, 2 Si at 2.599, 1 Si at 2.604, 1 Si at 2.613, 1 Mo at 3.082, 1 Mo at 3.117", "bader_charge_e": 0.12}, {"element": "Si", "height_ang": -3.48, "neighbours_ang": "2 Mo at 2.522, 1 Si at 2.566, 2 Si at 2.581, 2 Mo at 2.599, 2 Si at 2.612, 1 Mo at 2.613, 1 Si at 2.944, 1 Si at 3.125", "bader_charge_e": -0.02}, {"element": "Si", "height_ang": -2.54, "neighbours_ang": "2 Si at 2.446, 2 Mo at 2.566, 1 Si at 2.566, 2 Mo at 2.577, 1 Mo at 2.591, 2 Si at 2.612, 1 Si at 3.114", "bader_charge_e": -0.05}, {"element": "Mo", "height_ang": -1.62, "neighbours_ang": "1 Si at 2.491, 2 Si at 2.522, 2 Si at 2.547, 1 Si at 2.560, 2 Si at 2.577, 1 Si at 2.591, 1 Mo at 3.082", "bader_charge_e": 0.14}, {"element": "Si", "height_ang": -0.8, "neighbours_ang": "1 Si at 2.434, 2 Si at 2.446, 1 Mo at 2.491, 2 Mo at 2.547, 1 Mo at 2.560, 1 Si at 2.944", "bader_charge_e": -0.14}], "cell_ang": [[3.202, 0.0, 0.0], [1.601, 4.224, 0.0], [-1.601, -1.258, 23.271]], "atoms_ang": ["Si 1.601 0.587 0.524", "Mo 1.601 3.011 1.482", "Si 3.202 1.211 2.443", "Si 3.202 3.598 3.400", "Mo 1.601 1.798 4.353", "Si 0.000 -0.003 5.320", "Si 3.202 2.385 6.274", "Mo 1.601 0.584 7.225", "Si 1.601 3.008 8.200", "Si 3.202 1.171 9.142", "Mo 3.202 3.595 10.058", "Si 1.601 1.795 10.883", "Si 1.601 -0.042 12.479", "Mo 1.601 2.382 13.304", "Si 0.000 0.581 14.220", "Si 3.202 2.969 15.162", "Mo 1.601 1.168 16.138", "Si 0.000 -0.632 17.088", "Si 0.000 1.755 18.042", "Mo 1.601 -0.045 19.009", "Si 1.601 2.379 19.962", "Si 0.000 0.542 20.919", "Mo 3.202 2.966 21.880", "Si 1.601 1.166 22.838"]}}, "free_path": "It leapt 1.8 Å sideways between two points, past a ridge that wasn't calculated, so it gives no barrier.", "perfect_crystal_r2SCAN": {"space_group": "I4/mmm (139)", "unstrained_cell_to_which_the_indices_refer": {"a_ang": 3.202, "b_ang": 3.202, "c_ang": 7.818, "alpha": 90.0, "beta": 90.0, "gamma": 90.0}, "bulk_modulus_at_fixed_shape_and_sites_GPa": 222, "stress_xx_yy_zz_GPa_tension_positive": [-3.8, -2.7, -14.6], "atoms": [{"element": "Si", "neighbours_ang": "2 Mo at 2.564, 3 Si at 2.574, 2 Mo at 2.593, 1 Mo at 2.607, 2 Si at 2.617, 2 Si at 3.120", "bader_charge_e": -0.06}, {"element": "Mo", "neighbours_ang": "4 Si at 2.564, 4 Si at 2.593, 2 Si at 2.607, 2 Mo at 3.120", "bader_charge_e": 0.11}]}, "run_times": ["r²SCAN relaxation of the perfect crystal, in the DFT code (3 atoms): 56 s on 8 vCPUs (AMD EPYC).", "a search of paths of slip on the learned potential PET-MAD (12 atoms): 37 s on 16 vCPUs (Intel Xeon).", "r²SCAN single points of the perfect crystal, in the DFT code (24 atoms): 658 s on 8 vCPUs (Intel Xeon).", "r²SCAN relaxations and single points along a slip, in the DFT code, 3 runs (24 atoms): 581 to 4,420 s each on 16 vCPUs (AMD EPYC, Intel Xeon).", "PBEsol search for the perfect crystal's volume, in the DFT code (3 atoms): 12 s on 8 vCPUs (AMD EPYC).", "PBEsol single points on r²SCAN's structures, in the DFT code (24 atoms): 705 s on 16 vCPUs (Intel Xeon).", "RPBE search for the perfect crystal's volume, in the DFT code (3 atoms): 15 s on 8 vCPUs (AMD EPYC).", "RPBE single points on r²SCAN's structures, in the DFT code (24 atoms): 446 s on 16 vCPUs (Intel Xeon).", "LDA search for the perfect crystal's volume, in the DFT code (3 atoms): 12 s on 8 vCPUs (AMD EPYC).", "LDA single points on r²SCAN's structures, in the DFT code (24 atoms): 409 s on 16 vCPUs (Intel Xeon)."]}